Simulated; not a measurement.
{"property": "how strain changes a point defect's energies", "host": "4H-SiC", "formula": "SiC", "defect": "a vacancy of C", "symbol": "v_C", "method": "Plane-wave PAW DFT, in a supercell of 400 sites with one k-point at Γ, Gaussian smearing of 0.01 eV and no symmetry, at 0 K and without vibrations, dispersion or spin–orbit coupling. Each charge starts from its own lowest site, structure and spin, which a search of many sites, rebonded shapes and random moves had found in r²SCAN and HSE06, without strain and with an older build. HSE06 relaxed the atoms to 0.005 eV/Å without strain, and to 0.01 at each strain of the series. DD-r²SCAN and r²SCAN each moved the atoms again, without strain. Each method has its own lattice and elastic constants, and its cutoff's middle is 390 eV in HSE06, 450 eV in DD-r²SCAN and 450 eV in r²SCAN. DD-r²SCAN is a dielectric-dependent global hybrid on r²SCAN, whose 15.1% of exact exchange is the inverse of r²SCAN's optical permittivity. G₀W₀ gives only the slope of the host's gap, on r²SCAN's orbitals and lattice and among 6×6×2 k-points. Each relaxed cell was searched for lower electronic states, with an open shell's net spin held. A strained one starts from the unstrained structure and magnetic order, so another form may come lower under strain. Dipoles come from the stress less the perfect supercell's, averaged over the defect's own symmetry. Charged formation energies have Kumagai and Oba's correction, with r²SCAN's static permittivity and its slope in the strain. Their dipoles take the band edge's own slope, in place of the program's estimated offset.", "known_error": "Against measurements, and as a share of their mean size, HSE06 missed the volumes of 12 dopants in Si, Ge, GaAs and diamond by 20% on average, the pressure shifts of 16 levels in Si, Ge, GaAs and InP by 19%, and the traceless dipoles of 6 defects in Si and diamond by 26%, with every clear sign right. Most of those levels' shifts are largely the band's own. No other host was checked, and so no oxide or nitride.", "definitions": "Strain and stress are positive in tension. The conventional cell's a lies along x and its b in the plane of x and y, and tensors are listed as xx, yy, zz, yz, xz and xy. The elastic dipole is minus the formation energy's slope in the strain, with the atoms' chemical potentials fixed. The relaxation volume is that energy's slope in the pressure, where 1 Å³ is 6.24 meV/GPa. It's the crystal's change of volume at a fixed number of sites. An atom's listed neighbours are only its nearest, and may leave out bonds that are over about a tenth longer. So these volumes and the series leave out the new site that a vacancy's atom may take elsewhere, which its formation volume and enthalpy would include. A charged defect's values depend on where its electrons go, and have the Fermi level tied to the valence band's top unless they name the conduction band. Where a strain splits either edge, dipoles and slopes take its mean, while the series takes the highest valence state and the lowest conduction one. Under biaxial strain the crystal is a film on the named plane with a free face, and under uniaxial stress a bar along the named direction with free sides, both by linear elasticity. Slopes are for the printed orientation under each equivalent plane or direction. The series takes at each sign the one that lowers the energy most, as if the defect could turn. Each charge is oriented and turned by itself, so the difference of two charges' printed slopes needn't be a level's. The values hold only for the printed form and its copies under the host's symmetry. Any form on an unlike site or along an unlike bond (basal instead of along c, or the reverse) wasn't strained, though it can lie close in energy and have slopes of the other sign.", "notes": ["By the search it can also take the charge -2 and -1, at which it wasn't strained.", "At a biaxial strain of -2% in HSE06, the charge +1 may have changed its form, as an atom moved 0.16 Å and its energy is 20 meV lower than the stresses account for."], "host_crystal": {"space_group": "P6_3mc", "a_b_c_Å": {"HSE06": [3.073, 3.073, 10.056], "DD-r²SCAN": [3.069, 3.069, 10.048], "r²SCAN": [3.078, 3.078, 10.077]}, "volume_per_atom_Å3": {"HSE06": 10.28, "DD-r²SCAN": 10.25, "r²SCAN": 10.33}, "bulk_modulus_GPa": {"HSE06": 233, "DD-r²SCAN": 235, "r²SCAN": 227}, "elastic_constants_in_HSE06_GPa": {"C11": 528, "C12": 115, "C13": 58, "C33": 577, "C44": 171, "C66": 207}, "band_gap_eV": {"HSE06": 3.15, "DD-r²SCAN": 3.51, "r²SCAN": 2.61}, "gap_under_pressure_meV_per_GPa": {"HSE06": 2.4, "DD-r²SCAN": 3.0, "r²SCAN": 2.2, "G₀W₀": 4.4}, "dipole_to_add_per_unit_charge_for_the_conduction_band_in_HSE06_eV": [-2.6, -2.6, 6.7, 0.0, 0.0, 0.0]}, "states": [{"charge": 2, "net_spin_μB": 0, "structure_in_HSE06": {"point_group_within_0.1_Å": "3m", "in_words": "A site of C, which in the perfect crystal has 4 neighbours at a mean 1.88 Å, is empty, with 4 Si at 1.99 to 2.09 Å from its middle.", "nearest_atoms_Å": ["Si 1.62 0.94 0.67", "Si 0.00 -1.88 0.67", "Si -1.62 0.94 0.67", "Si 0.00 0.00 -2.09"]}, "elastic_dipole_eV": {"HSE06": [1.8, 1.8, -4.7, 0.0, 0.0, 0.0], "DD-r²SCAN": [2.0, 2.0, -4.6, 0.0, 0.0, 0.0], "r²SCAN": [2.5, 2.5, -4.3, 0.0, 0.0, 0.0]}, "relaxation_volume_Å3": {"HSE06": -0.3, "DD-r²SCAN": -0.1, "r²SCAN": 0.1}, "relaxation_volume_with_the_Fermi_level_at_the_conduction_band_Å3": {"HSE06": 0.5, "DD-r²SCAN": 0.8, "r²SCAN": 0.9}, "slopes_of_the_formation_energy": {"meV_per_%_of_biaxial_strain": {"(0 0 1)": {"HSE06": -45, "DD-r²SCAN": -49, "r²SCAN": -58}}, "meV_per_%_of_strain_under_uniaxial_stress": {"[1 0 0], [1 1 0], [0 1 0]": {"HSE06": -18, "DD-r²SCAN": -20, "r²SCAN": -23}}}}, {"charge": 1, "net_spin_μB": 1, "structure_in_HSE06": {"point_group_within_0.04_Å": "m", "in_words": "A site of C, which in the perfect crystal has 4 neighbours at a mean 1.88 Å, is empty, with 4 Si at 1.90 to 1.95 Å from its middle. The largest moments, in μB, are 0.18 on Si, 0.13 on Si, 0.13 on Si and 0.10 on Si.", "nearest_atoms_Å": ["Si 1.57 0.91 0.55", "Si -0.07 -1.79 0.70", "Si -1.59 0.83 0.70", "Si 0.09 0.06 -1.94"]}, "elastic_dipole_eV": {"HSE06": [0.5, -3.6, -2.4, -2.7, -4.6, 3.6], "DD-r²SCAN": [0.7, -3.3, -2.0, -2.7, -4.6, 3.5], "r²SCAN": [0.8, -2.8, -1.5, -2.5, -4.4, 3.2]}, "relaxation_volume_Å3": {"HSE06": -1.2, "DD-r²SCAN": -1.0, "r²SCAN": -0.8}, "relaxation_volume_with_the_Fermi_level_at_the_conduction_band_Å3": {"HSE06": -0.9, "DD-r²SCAN": -0.6, "r²SCAN": -0.5}, "slopes_of_the_formation_energy": {"meV_per_%_of_biaxial_strain": {"(0 0 1)": {"HSE06": 26, "DD-r²SCAN": 23, "r²SCAN": 17}}, "meV_per_%_of_strain_under_uniaxial_stress": {"[1 0 0], [1 1 0]": {"HSE06": -15, "DD-r²SCAN": -15, "r²SCAN": -15}, "[0 1 0]": {"HSE06": 60, "DD-r²SCAN": 58, "r²SCAN": 51}}}}, {"charge": 0, "net_spin_μB": 0, "structure_in_HSE06": {"point_group_within_0.1_Å": "m", "in_words": "A site of C, which in the perfect crystal has 4 neighbours at a mean 1.88 Å, is empty, with 4 Si at 1.81 to 1.84 Å from its middle.", "nearest_atoms_Å": ["Si -1.53 -0.88 0.39", "Si 1.55 -0.70 0.72", "Si 0.17 1.69 0.72", "Si -0.20 -0.12 -1.83"]}, "elastic_dipole_eV": {"HSE06": [1.2, -8.7, -1.8, 5.2, 9.1, 8.5], "DD-r²SCAN": [1.6, -8.4, -1.3, 5.4, 9.3, 8.6], "r²SCAN": [1.4, -7.8, -0.8, 5.1, 8.9, 8.0]}, "relaxation_volume_Å3": {"HSE06": -2.1, "DD-r²SCAN": -1.8, "r²SCAN": -1.7}, "slopes_of_the_formation_energy": {"meV_per_%_of_biaxial_strain": {"(0 0 1)": {"HSE06": 71, "DD-r²SCAN": 65, "r²SCAN": 62}}, "meV_per_%_of_strain_under_uniaxial_stress": {"[1 0 0], [1 1 0]": {"HSE06": -31, "DD-r²SCAN": -34, "r²SCAN": -31}, "[0 1 0]": {"HSE06": 148, "DD-r²SCAN": 146, "r²SCAN": 136}}}}], "levels": [{"transition": "(+2/+1)", "above_the_valence_band_eV": {"HSE06": 1.7, "DD-r²SCAN": 1.78, "r²SCAN": 1.25}, "growth_of_its_distance_from_the_valence_band_meV_per_GPa": {"HSE06": -6, "DD-r²SCAN": -6, "r²SCAN": -6}, "growth_of_its_distance_from_the_conduction_band_meV_per_GPa": {"HSE06": 8, "DD-r²SCAN": 9, "r²SCAN": 8}}, {"transition": "(+1/0)", "above_the_valence_band_eV": {"HSE06": 1.76, "DD-r²SCAN": 1.99, "r²SCAN": 1.47}, "growth_of_its_distance_from_the_valence_band_meV_per_GPa": {"HSE06": -5, "DD-r²SCAN": -5, "r²SCAN": -5}, "growth_of_its_distance_from_the_conduction_band_meV_per_GPa": {"HSE06": 8, "DD-r²SCAN": 8, "r²SCAN": 8}}], "agreement_of_the_methods": "Each of the defect's volumes and slopes has 3 methods. Of the 16 that aren't close to zero, they agree on every sign, and their range is a median 14% of the largest size. They agree on the order of the charges' volumes.", "series_in_HSE06": {"hydrostatic_pressure": {"volume_change_%": [-1.5, 0.0, 1.5], "pressure_GPa": [3.6, 0.0, -3.38], "band_gap_eV": [3.154, 3.146, 3.137], "charge_+2": {"change_in_formation_energy_meV": [-10, 0, 0], "the_same_at_the_conduction_band_meV": [6, 0, -18], "mean_distance_from_an_empty_site_of_C_to_its_neighbours_Å": [1.996, 2.017, 2.037]}, "charge_+1": {"change_in_formation_energy_meV": [-32, 0, 21], "the_same_at_the_conduction_band_meV": [-24, 0, 12], "mean_distance_from_an_empty_site_of_C_to_its_neighbours_Å": [1.904, 1.924, 1.945]}, "charge_0": {"change_in_formation_energy_meV": [-52, 0, 40], "mean_distance_from_an_empty_site_of_C_to_its_neighbours_Å": [1.819, 1.835, 1.852]}, "(+2/+1)_above_the_valence_band_eV": [1.675, 1.697, 1.718], "(+1/0)_above_the_valence_band_eV": [1.737, 1.757, 1.776]}, "biaxial_strain_on_(0 0 1)": {"strain_%": [-2.0, -1.0, 0.0, 1.0, 2.0], "stress_GPa": [-13.71, -6.58, 0.0, 6.06, 11.62], "volume_change_per_unit_strain": 1.8, "band_gap_eV": [2.986, 3.073, 3.146, 3.145, 3.042], "rise_of_the_valence_top_beyond_its_mean_slope_meV": [14, 3, 0, 62, 158], "charge_+2": {"change_in_formation_energy_meV": [51, 35, 0, 62, 161], "the_same_at_the_conduction_band_meV": [-269, -110, 0, 60, -47], "mean_distance_from_an_empty_site_of_C_to_its_neighbours_Å": [1.972, 1.994, 2.017, 2.04, 2.064]}, "charge_+1": {"change_in_formation_energy_meV": [-216, -58, 0, 56, 92], "the_same_at_the_conduction_band_meV": [-376, -131, 0, 55, -12], "mean_distance_from_an_empty_site_of_C_to_its_neighbours_Å": [1.884, 1.904, 1.924, 1.948, 1.973]}, "charge_0": {"change_in_formation_energy_meV": [-243, -95, 0, 49, 55], "mean_distance_from_an_empty_site_of_C_to_its_neighbours_Å": [1.795, 1.815, 1.835, 1.856, 1.878]}, "(+2/+1)_above_the_valence_band_eV": [1.43, 1.604, 1.697, 1.691, 1.628], "(+1/0)_above_the_valence_band_eV": [1.73, 1.719, 1.757, 1.749, 1.72]}, "uniaxial_stress_along_[1 0 0]_unless_another_is_named": {"strain_%": [-1.0, 0.0, 1.0], "stress_GPa": [-5.12, 0.0, 4.87], "volume_change_per_unit_strain": 0.71, "band_gap_eV": [3.04, 3.146, 3.068], "rise_of_the_valence_top_beyond_its_mean_slope_meV": [55, 0, 50], "charge_+2": {"change_in_formation_energy_meV": [119, 0, 73], "the_same_at_the_conduction_band_meV": [-92, 0, -83], "mean_distance_from_an_empty_site_of_C_to_its_neighbours_Å": [2.008, 2.017, 2.026]}, "charge_+1": {"direction": ["[0 1 0]", null, "[1 0 0]"], "change_in_formation_energy_meV": [-17, 0, 20], "the_same_at_the_conduction_band_meV": [-123, 0, -58], "mean_distance_from_an_empty_site_of_C_to_its_neighbours_Å": [1.914, 1.924, 1.933]}, "charge_0": {"direction": ["[0 1 0]", null, "[1 0 0]"], "change_in_formation_energy_meV": [-158, 0, -40], "mean_distance_from_an_empty_site_of_C_to_its_neighbours_Å": [1.828, 1.835, 1.843]}, "(+2/+1)_above_the_valence_band_eV": [1.561, 1.697, 1.644], "(+1/0)_above_the_valence_band_eV": [1.615, 1.757, 1.697]}}, "run_times": ["HSE06 relaxation and search for lower states of the perfect supercell, in the DFT code (400 atoms): 36 s on one H200.", "HSE06 relaxation and search for lower states, in the DFT code, 3 runs (399 atoms): 35 to 56 s each on one H200.", "HSE06 relaxations and searches for lower states under strain of the perfect supercell, in the DFT code, 4 runs (400 atoms): 63 to 113 s each on one H200.", "HSE06 relaxations and searches for lower states under strain, in the DFT code, 3 runs (399 atoms): 202 to 241 s each on one H200.", "HSE06 relaxation and search for lower states, in the DFT code (399 atoms): 44 s on one H100.", "DD-r²SCAN relaxation and search for lower states of the perfect supercell, in the DFT code (400 atoms): 45 s on one H100.", "DD-r²SCAN relaxation and search for lower states, in the DFT code, 3 runs (399 atoms): 46 to 51 s each on one H200.", "r²SCAN relaxation and search for lower states of the perfect supercell, in the DFT code (400 atoms): 122 s on 16 vCPUs (AMD EPYC).", "r²SCAN relaxation and search for lower states, in the DFT code, 3 runs (399 atoms): 81 to 286 s each on 16 vCPUs (AMD EPYC)."]}